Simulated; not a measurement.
{"material": "Pnma Ni₃B(010) on R-3m YOF(0001)", "family": "metals on semiconductors and insulators", "design": {"substrate": "YOF", "film": "Ni3B", "fit": 1}, "method": "One abrupt interface between two stoichiometric slabs in vacuum, at 0 K, with the film strained to the substrate. Indices are on the axes of each space group's standard setting. Each crystal was relaxed beforehand in r²SCAN+rVV10 in VASP. The learned potential PET-MAD ranked its faces and endings, and with D3 chose the arrangement, and but for magnetic metals and some other magnets set the film's thinning and inner displacements and each slab's far face, which DFT holds as they are. r²SCAN+rVV10 in our DFT code (PAW, 480 eV, dipole correction) relaxed up to 6 Å on each side of the interface, and the same atoms of each slab alone, for up to three pairs of endings. The values are those of the pair with the highest work of separation less the cost of its two cuts, which is the potential's less what the bare slabs gain in DFT. Band edges are those of the unstrained bulk crystals in HSE06, plus any spin–orbit shift from r²SCAN in VASP, lined up by the atoms' potentials in each slab's middle, and followed to the interface along any field there.", "check_against_measurements": {"summary": "The barriers were compared with published measurements on 249 pairs, whatever face was measured and with a pair's two barriers related by its measured gap, and were 0.45 eV off for electrons and 0.53 for holes (root mean square), with the largest misses on wide gaps. Their differences between two substrates under one metal beat predicting none, though for electrons only narrowly without the gaps of over 5 eV, but those between two metals on one substrate didn't: they were 0.44 eV off against 0.38, though 70% of those measured at 0.2 eV or more had the right sign. The works were compared with those of 62 pairs, mostly from liquid drops on ceramics or glass and then raised by 28% (the median by which the solid metals' calculated surface energies exceed their liquids' measured surface tensions), and were 0.76 J/m² too high on average, most of all on nitrides, SiC and diamond, and their differences were worse than predicting none (1.04 against 0.54 J/m²). The dipole is unchecked. Where two metals' barriers were calculated to differ by 0.65 eV or more, the measured difference was typically a third of that, so a ranking of metals is the calculation's, and may not hold in real contacts. The 25 electron barriers that were calculated at 0.6 eV or less, with 1.5 eV or more for holes, were 0.5 eV too low on average. About a fifth of the library was added after this comparison: most of its magnets, ordered alloys and semimetals, every crystal of over 24 atoms, and those with Pr, Nd or a noble gas. Eleven electron barriers with those metals, seven of them Cr's, were then 0.77 eV off, or 0.43 without Cr on BN, which was 2.2 eV too low. Three more were stopped unfinished.", "properties": {"electron barrier": {"bar": "missed, with an error in a change of substrate of 0.63 eV, against a bar of 0.40 and 1.31 for predicting no change", "least_change_taken_as_resolved": "0.65 eV"}, "hole barrier": {"bar": "missed, with an error in a change of substrate of 0.80 eV, against a bar of 0.40 and 1.71 for predicting no change", "least_change_taken_as_resolved": "0.8 eV"}}, "failed": {"a barrier's change between two metals on one substrate": "an error of 0.44 eV, against a bar of 0.40 and 0.38 for predicting no change", "work of separation": "an error in a change of 1.04 J/m², against a bar of 0.45 and 0.54 for predicting no change"}}, "known_limit": "Against measurements of liquid metals on crystals with a gap, this method's works of separation did worse than predicting no change. They are those of ideal, clean faces, and can be many times the measured ones, above all on diamond, SiC and nitrides. Our DFT code often warns that a k-mesh, which is shifted off Γ, lacks the crystal's symmetry. For 107 bulk crystals with that warning, the HSE06 gaps were within 0.1 eV of VASP's. Its effect on the slabs is untested.", "warnings": ["Nothing tests how far the two crystals would react in time, or whether this interface could be grown. Other faces, endings or oxygen contents can give very different values."], "substrate": {"formula": "YOF", "space_group": "R-3m", "lattice_lengths_A": [3.786, 3.786, 18.832], "face": "(0001)", "cells_in_the_ending": 1, "outer_planes_before_relaxing": "F, Y at 1.0 Å, O at 1.6 Å", "on_the_relaxed_bare_face": "each element's outermost atom lies at a depth of 0.0 Å for F, 1.1 Å for Y and 1.6 Å for O", "hse06_gap_eV": 6.66, "r2scan_rvv10_gap_without_spin_orbit_coupling_eV": 5.47, "spin_orbit_coupling_included": true, "bare_ionisation_energy_eV": 7.53, "bare_electron_affinity_eV": 0.87}, "film": {"formula": "Ni3B", "space_group": "Pnma", "lattice_lengths_A": [5.139, 6.54, 4.328], "face": "(010)", "cells_in_the_ending": 1, "outer_planes_before_relaxing": "Ni₂, Ni₂B₂ at 1.2 Å, Ni₂ at 2.5 Å", "on_the_relaxed_bare_face": "each element's outermost atom lies at a depth of 0.0 Å for Ni and 1.2 Å for B", "note": "The lattice lengths are the unstrained crystal's, and the bare levels the strained film's.", "bare_work_function_eV": 4.41}, "fit": "4 cells of Ni₃B(010) on 7 of YOF(0001), with [102] along [41-50], in 86.9 Å² and 254 atoms; the film is strained by +0.2% and −2.5% in the plane and +1.5% along its normal", "values": {"electron_barrier_eV": 2.59, "hole_barrier_eV": 4.07, "work_of_separation_J_per_m2": 0.85, "shortest_distance_across_A": 1.98, "interface_dipole_eV": 0.94}, "standard_errors": {}, "definitions": {"electron_barrier_eV": "The substrate's conduction edge less the Fermi level.", "hole_barrier_eV": "The Fermi level less the substrate's valence edge.", "work_of_separation_J_per_m2": "The energy to part the interface into two relaxed slabs, with the film still strained.", "shortest_distance_across_A": "The shortest distance between an atom of the substrate and one of the film.", "interface_dipole_eV": "How far joining raises the film's levels against the substrate's, from where a common vacuum level puts them."}, "search": ["the learned potential PET-MAD, with D3's dispersion, relaxed 48 placings of 3 pairs of endings, and has a work of separation of 1.09 J/m² for this one", "YOF ends, before relaxing and in one cell of its face, in F, Y at 1.0 Å, O at 1.6 Å", "Ni₃B ends, before relaxing and in one cell of its face, in Ni₂, Ni₂B₂ at 1.2 Å, Ni₂ at 2.5 Å"], "other_endings": ["in the same DFT with Ni₃B ending in Ni₂, Ni₂ at 0.8 Å, Ni₂B₂ at 2.0 Å, which ranks 0.28 J/m² behind: electron barrier 2.91 eV, hole barrier 3.75 eV, dipole +1.16 eV and work of separation 0.78 J/m², with a bare work function of 4.95 eV for Ni₃B and Ni–F nearest across (its joined cell's furthest atom, of Ni, moved 0.25 Å)", "in the same DFT with Ni₃B ending in Ni₂B₂, Ni₂ at 1.2 Å, Ni₂ at 2.0 Å, which ranks 0.45 J/m² behind: electron barrier 3.34 eV, hole barrier 3.32 eV, dipole +0.90 eV and work of separation 0.60 J/m², with a bare work function of 5.12 eV for Ni₃B and Ni–F nearest across (its joined cell's furthest atom, of B, moved 0.27 Å)"], "bonding": "shortest distance across 1.98 Å (Ni–F, the film's atom first); contacts within 1.17 times their covalent radii and 0.7 Å of both atoms' shortest: Ni–F 5.8 per nm² at 1.98–2.09 Å, Ni–Y 1.2 per nm² at 3.10 Å", "structure": {"cell_A": [[-1.893, 9.836, 0.0], [-7.572, -6.558, 0.0], [0.0, 0.0, 44.8]], "symbols": "F Y O O Y F F Y O O Y F F Y O O Y F F Y O O Y F F Y O O Y F F Y O O Y F F Y O O Y F F Y O O Y F F Y O O Y F F Y O O Y F F Y O O Y F F Y O O Y F F Y O O Y F F Y O O Y F F Y O O Y F F Y O O Y F F Y O O Y F F Y O O Y F F Y O O Y F F Y O O Y F F Y O O Y F Ni Ni Ni Ni B B Ni Ni Ni Ni Ni Ni B B Ni Ni Ni Ni Ni Ni B B Ni Ni Ni Ni Ni Ni B B Ni Ni Ni Ni Ni Ni B B Ni Ni Ni Ni Ni Ni B B Ni Ni Ni Ni Ni Ni B B Ni Ni Ni Ni Ni Ni B B Ni Ni Ni Ni Ni Ni B B Ni Ni Ni Ni Ni Ni B B Ni Ni Ni Ni Ni Ni B B Ni Ni Ni Ni Ni Ni B B Ni Ni Ni Ni Ni Ni B B Ni Ni Ni Ni Ni Ni B B Ni Ni Ni Ni Ni Ni B B Ni Ni Ni Ni Ni Ni B B Ni Ni", "substrate_atoms": 126, "positions_from_the_learned_potential_A": [[-3.78, -2.18, 6.62], [-5.68, -1.09, 7.68], [-5.68, -3.28, 8.25], [-5.68, -1.09, 9.93], [-7.57, 0.0, 10.5], [-3.79, -2.19, 11.56], [-3.79, -0.0, 12.91], [-3.79, -2.19, 13.96], [-5.68, -1.09, 14.51], [-3.79, -2.19, 16.23], [-5.68, -1.09, 16.79], [-5.68, -3.28, 17.83], [-5.68, -1.09, 19.23], [-7.58, -0.01, 20.22], [-3.79, -2.18, 20.83], [-3.81, 0.01, 22.56], [-3.81, -2.18, 23.06], [-5.82, -1.04, 24.21], [-5.68, 1.1, 6.62], [-7.57, 2.19, 7.68], [-7.57, 0.0, 8.25], [-7.57, 2.19, 9.93], [-0.0, 0.0, 10.5], [-5.68, 1.09, 11.56], [-5.68, 3.28, 12.91], [-5.68, 1.09, 13.96], [-7.57, 2.19, 14.51], [-5.68, 1.09, 16.23], [-7.57, 2.19, 16.79], [-7.57, 0.0, 17.83], [-7.58, 2.19, 19.24], [-0.0, 0.0, 20.24], [-5.69, 1.09, 20.81], [-5.65, 3.28, 22.53], [-5.72, 1.09, 23.04], [-7.59, 2.17, 24.06], [-1.89, 1.1, 6.62], [-3.79, 2.19, 7.68], [-3.78, 0.0, 8.25], [-3.79, 2.19, 9.93], [-5.68, 3.28, 10.5], [-1.89, 1.09, 11.56], [-1.89, 3.28, 12.91], [-1.89, 1.09, 13.96], [-3.79, 2.19, 14.51], [-1.89, 1.09, 16.23], [-3.79, 2.19, 16.79], [-3.79, 0.0, 17.83], [-3.79, 2.19, 19.24], [-5.68, 3.28, 20.23], [-1.91, 1.09, 20.84], [-1.87, 3.27, 22.54], [-1.89, 1.1, 23.06], [-3.71, 2.24, 24.16], [-3.78, 4.38, 6.62], [-5.68, 5.46, 7.68], [-5.68, 3.28, 8.25], [-5.68, 5.47, 9.93], [-5.68, -3.28, 10.5], [-3.79, 4.37, 11.56], [-3.79, 6.56, 12.91], [-3.79, 4.37, 13.96], [-5.68, 5.46, 14.51], [-3.79, 4.37, 16.23], [-5.68, 5.46, 16.79], [-5.68, 3.28, 17.83], [-5.68, 5.47, 19.24], [-5.68, -3.28, 20.24], [-3.78, 4.38, 20.82], [-3.8, 6.58, 22.53], [-3.78, 4.38, 23.04], [-5.66, 5.46, 24.12], [-7.57, 4.38, 6.62], [-7.57, -4.37, 7.68], [-9.46, 3.28, 8.25], [-7.57, -4.37, 9.93], [-1.89, 3.28, 10.5], [-7.57, 4.37, 11.56], [-5.68, -3.28, 12.91], [-7.57, 4.37, 13.96], [-7.57, -4.37, 14.51], [-7.57, 4.37, 16.23], [-7.57, -4.37, 16.79], [-9.47, 3.28, 17.83], [-7.57, -4.38, 19.24], [-1.89, 3.28, 20.23], [-7.57, 4.36, 20.83], [-5.67, -3.28, 22.54], [-7.56, 4.34, 23.07], [-7.49, -4.38, 24.19], [-7.57, -2.18, 6.62], [-1.89, 5.46, 7.68], [-1.89, 3.28, 8.25], [-1.89, 5.47, 9.93], [-3.79, 6.56, 10.5], [-7.57, -2.19, 11.56], [-7.57, -0.0, 12.91], [-7.57, -2.19, 13.96], [-1.89, 5.46, 14.51], [-7.57, -2.19, 16.23], [-1.89, 5.46, 16.79], [-1.89, 3.28, 17.83], [-1.89, 5.47, 19.24], [-3.79, 6.57, 20.24], [-7.57, -2.2, 20.81], [-7.59, -0.02, 22.5], [-7.56, -2.2, 23.05], [-1.91, 5.48, 24.08], [-1.89, 7.65, 6.62], [-1.89, -1.09, 7.68], [-3.78, 6.56, 8.25], [-1.89, -1.09, 9.93], [-3.79, 0.0, 10.5], [-1.89, 7.65, 11.56], [-1.89, 9.84, 12.91], [-1.89, 7.65, 13.96], [-1.89, -1.09, 14.51], [-1.89, 7.65, 16.23], [-1.89, -1.09, 16.79], [-3.79, 6.56, 17.83], [-1.9, -1.09, 19.24], [-3.79, 0.0, 20.24], [-1.9, 7.66, 20.82], [-0.02, 0.01, 22.54], [-1.88, 7.66, 23.04], [-1.92, -1.09, 24.15], [-5.07, 4.0, 38.18], [-3.67, 6.21, 38.18], [-4.17, 1.78, 37.09], [-2.89, 4.13, 37.09], [-5.08, 5.55, 37.0], [-2.13, 5.97, 37.0], [-3.67, 6.24, 35.76], [-5.03, 3.98, 35.76], [-3.11, 2.79, 34.99], [-1.75, 5.04, 34.99], [-2.64, 7.26, 33.73], [-3.87, 4.86, 33.73], [-1.71, 3.45, 33.75], [-4.67, 3.05, 33.74], [-1.74, 5.03, 32.5], [-3.11, 2.79, 32.5], [-5.04, 3.99, 31.68], [-3.67, 6.23, 31.68], [-4.13, 1.76, 30.46], [-2.91, 4.16, 30.44], [-5.07, 5.57, 30.44], [-2.11, 5.97, 30.44], [-3.67, 6.23, 29.19], [-5.05, 3.99, 29.19], [-3.11, 2.78, 28.39], [-1.74, 5.04, 28.37], [-2.58, 7.22, 27.12], [-3.88, 4.88, 27.11], [-1.74, 3.48, 27.14], [-4.71, 3.09, 27.24], [-1.72, 5.05, 25.96], [-3.18, 2.77, 26.0], [-8.85, 0.72, 38.18], [-7.46, 2.93, 38.18], [-7.95, -1.49, 37.09], [-6.67, 0.86, 37.09], [-8.86, 2.28, 37.0], [-5.91, 2.69, 37.0], [-7.46, 2.96, 35.76], [-8.82, 0.7, 35.76], [-6.89, -0.49, 34.99], [-5.53, 1.76, 34.99], [-6.43, 3.99, 33.73], [-7.66, 1.58, 33.73], [-5.49, 0.17, 33.75], [-8.46, -0.23, 33.74], [-5.53, 1.76, 32.5], [-6.89, -0.49, 32.5], [-8.83, 0.71, 31.68], [-7.46, 2.95, 31.68], [-7.93, -1.52, 30.44], [-6.7, 0.88, 30.46], [-8.87, 2.29, 30.44], [-5.89, 2.69, 30.45], [-7.47, 2.97, 29.21], [-8.82, 0.7, 29.21], [-6.89, -0.5, 28.4], [-5.55, 1.76, 28.46], [-6.46, 3.98, 27.1], [-7.7, 1.6, 27.13], [-5.46, 0.16, 27.23], [-8.39, -0.25, 27.13], [-5.57, 1.78, 26.09], [-6.78, -0.48, 25.96], [-2.23, 0.72, 38.18], [-0.83, 2.93, 38.18], [-3.22, 8.34, 37.09], [-7.62, -5.7, 37.09], [-2.24, 2.28, 37.0], [-6.86, -3.86, 37.0], [-0.83, 2.96, 35.76], [-2.19, 0.7, 35.76], [-2.16, 9.34, 34.99], [-6.48, -4.8, 34.99], [-7.38, -2.57, 33.73], [-1.03, 1.58, 33.73], [-8.33, 3.45, 33.75], [-1.83, -0.23, 33.74], [-6.47, -4.8, 32.5], [-2.16, 9.35, 32.5], [-2.2, 0.71, 31.68], [-0.83, 2.95, 31.68], [-3.19, 8.31, 30.45], [-7.64, -5.67, 30.45], [-2.23, 2.3, 30.44], [-6.85, -3.86, 30.43], [-0.84, 2.97, 29.19], [-2.2, 0.7, 29.21], [-2.16, 9.33, 28.43], [-6.5, -4.79, 28.38], [-7.37, -2.59, 27.11], [-1.11, 1.61, 27.12], [-8.36, 3.48, 27.16], [-1.82, -0.21, 27.23], [-6.6, -4.74, 25.97], [-2.17, 9.37, 26.01], [-6.01, -2.56, 38.18], [-4.62, -0.35, 38.18], [-7.0, 5.06, 37.09], [-3.84, -2.42, 37.09], [-6.03, -1.0, 37.0], [-3.07, -0.58, 37.0], [-4.62, -0.32, 35.76], [-5.98, -2.57, 35.76], [-5.95, 6.07, 34.99], [-2.69, -1.52, 34.99], [-3.59, 0.71, 33.73], [-4.82, -1.7, 33.73], [-4.55, 6.73, 33.75], [-5.62, -3.51, 33.74], [-2.69, -1.52, 32.5], [-5.95, 6.07, 32.5], [-5.99, -2.57, 31.68], [-4.62, -0.32, 31.68], [-6.98, 5.05, 30.44], [-3.86, -2.4, 30.45], [-6.03, -0.99, 30.44], [-3.05, -0.6, 30.45], [-4.62, -0.33, 29.21], [-5.98, -2.57, 29.19], [-5.95, 6.06, 28.38], [-2.69, -1.53, 28.4], [-3.58, 0.67, 27.14], [-4.8, -1.7, 27.1], [-4.53, 6.74, 27.17], [-5.61, -3.52, 27.14], [-2.59, -1.52, 26.0], [-5.92, 6.05, 25.97]], "relaxed_positions_A": [[-3.78, -2.18, 6.62], [-5.68, -1.09, 7.68], [-5.68, -3.28, 8.25], [-5.68, -1.09, 9.93], [-7.57, 0.0, 10.5], [-3.79, -2.19, 11.56], [-3.79, 0.0, 12.91], [-3.79, -2.19, 13.96], [-5.68, -1.09, 14.51], [-3.79, -2.19, 16.23], [-5.68, -1.09, 16.79], [-5.68, -3.28, 17.83], [-5.68, -1.09, 19.2], [-7.58, -0.01, 20.23], [-3.8, -2.17, 20.8], [-3.8, 0.01, 22.53], [-3.82, -2.18, 23.07], [-5.79, -1.07, 24.13], [-5.68, 1.1, 6.62], [-7.57, 2.19, 7.68], [-7.57, 0.0, 8.25], [-7.57, 2.19, 9.93], [-0.0, 0.0, 10.5], [-5.68, 1.09, 11.56], [-5.68, 3.28, 12.91], [-5.68, 1.09, 13.96], [-7.57, 2.19, 14.51], [-5.68, 1.09, 16.23], [-7.57, 2.19, 16.79], [-7.57, 0.0, 17.83], [-7.57, 2.19, 19.2], [-0.0, 0.0, 20.25], [-5.69, 1.09, 20.8], [-5.65, 3.28, 22.5], [-5.72, 1.08, 23.06], [-7.59, 2.18, 23.96], [-1.89, 1.1, 6.62], [-3.79, 2.19, 7.68], [-3.78, 0.0, 8.25], [-3.79, 2.19, 9.93], [-5.68, 3.28, 10.5], [-1.89, 1.09, 11.56], [-1.89, 3.28, 12.91], [-1.89, 1.09, 13.96], [-3.79, 2.19, 14.51], [-1.89, 1.09, 16.23], [-3.79, 2.19, 16.79], [-3.79, 0.0, 17.83], [-3.79, 2.19, 19.2], [-5.67, 3.28, 20.25], [-1.9, 1.1, 20.82], [-1.87, 3.27, 22.51], [-1.89, 1.1, 23.07], [-3.72, 2.23, 24.1], [-3.78, 4.38, 6.62], [-5.68, 5.46, 7.68], [-5.68, 3.28, 8.25], [-5.68, 5.47, 9.93], [-5.68, -3.28, 10.5], [-3.79, 4.37, 11.56], [-3.79, 6.56, 12.91], [-3.79, 4.37, 13.96], [-5.68, 5.46, 14.51], [-3.79, 4.37, 16.23], [-5.68, 5.46, 16.79], [-5.68, 3.28, 17.83], [-5.68, 5.46, 19.2], [-5.68, -3.29, 20.25], [-3.77, 4.38, 20.81], [-3.8, 6.58, 22.5], [-3.78, 4.39, 23.05], [-5.66, 5.46, 24.06], [-7.57, 4.38, 6.62], [-7.57, -4.37, 7.68], [-9.46, 3.28, 8.25], [-7.57, -4.37, 9.93], [-1.89, 3.28, 10.5], [-7.57, 4.37, 11.56], [-5.68, -3.28, 12.91], [-7.57, 4.37, 13.96], [-7.57, -4.37, 14.51], [-7.57, 4.37, 16.23], [-7.57, -4.37, 16.79], [-9.47, 3.28, 17.83], [-7.57, -4.38, 19.2], [-1.89, 3.28, 20.25], [-7.57, 4.36, 20.81], [-5.67, -3.28, 22.5], [-7.56, 4.34, 23.08], [-7.5, -4.37, 24.13], [-7.57, -2.18, 6.62], [-1.89, 5.46, 7.68], [-1.89, 3.28, 8.25], [-1.89, 5.47, 9.93], [-3.79, 6.56, 10.5], [-7.57, -2.19, 11.56], [-7.57, 0.0, 12.91], [-7.57, -2.19, 13.96], [-1.89, 5.46, 14.51], [-7.57, -2.19, 16.23], [-1.89, 5.46, 16.79], [-1.89, 3.28, 17.83], [-1.89, 5.47, 19.2], [-3.79, 6.57, 20.25], [-7.57, -2.2, 20.8], [-7.59, -0.03, 22.47], [-7.56, -2.2, 23.07], [-1.91, 5.48, 24.03], [-1.89, 7.65, 6.62], [-1.89, -1.09, 7.68], [-3.78, 6.56, 8.25], [-1.89, -1.09, 9.93], [-3.79, 0.0, 10.5], [-1.89, 7.65, 11.56], [-1.89, 9.84, 12.91], [-1.89, 7.65, 13.96], [-1.89, -1.09, 14.51], [-1.89, 7.65, 16.23], [-1.89, -1.09, 16.79], [-3.79, 6.56, 17.83], [-1.9, -1.09, 19.2], [-3.79, 0.0, 20.25], [-1.89, 7.66, 20.8], [-0.03, 0.01, 22.5], [-1.88, 7.66, 23.05], [-1.92, -1.08, 24.1], [-5.07, 4.0, 38.21], [-3.67, 6.21, 38.21], [-4.17, 1.78, 37.11], [-2.89, 4.13, 37.11], [-5.08, 5.55, 37.03], [-2.13, 5.97, 37.03], [-3.67, 6.24, 35.79], [-5.03, 3.98, 35.79], [-3.11, 2.79, 35.02], [-1.75, 5.04, 35.01], [-2.64, 7.26, 33.76], [-3.87, 4.86, 33.75], [-1.71, 3.45, 33.77], [-4.67, 3.05, 33.77], [-1.74, 5.03, 32.53], [-3.11, 2.79, 32.53], [-5.04, 3.99, 31.71], [-3.67, 6.23, 31.71], [-4.14, 1.75, 30.47], [-2.91, 4.16, 30.46], [-5.07, 5.57, 30.45], [-2.11, 5.97, 30.46], [-3.67, 6.22, 29.2], [-5.06, 3.99, 29.21], [-3.12, 2.79, 28.4], [-1.72, 5.04, 28.37], [-2.57, 7.21, 27.13], [-3.87, 4.88, 27.12], [-1.73, 3.47, 27.13], [-4.7, 3.09, 27.23], [-1.71, 5.03, 25.95], [-3.17, 2.78, 25.99], [-8.85, 0.72, 38.21], [-7.46, 2.93, 38.21], [-7.95, -1.5, 37.11], [-6.67, 0.86, 37.11], [-8.86, 2.28, 37.03], [-5.91, 2.69, 37.03], [-7.46, 2.96, 35.79], [-8.82, 0.7, 35.79], [-6.9, -0.49, 35.02], [-5.53, 1.76, 35.01], [-6.43, 3.99, 33.76], [-7.66, 1.58, 33.75], [-5.49, 0.17, 33.77], [-8.46, -0.23, 33.77], [-5.53, 1.76, 32.53], [-6.89, -0.49, 32.53], [-8.83, 0.71, 31.71], [-7.46, 2.95, 31.71], [-7.93, -1.53, 30.46], [-6.71, 0.88, 30.48], [-8.86, 2.29, 30.46], [-5.9, 2.69, 30.46], [-7.47, 2.96, 29.22], [-8.82, 0.7, 29.22], [-6.89, -0.49, 28.41], [-5.53, 1.75, 28.47], [-6.45, 3.98, 27.11], [-7.68, 1.59, 27.13], [-5.45, 0.16, 27.22], [-8.38, -0.26, 27.11], [-5.56, 1.76, 26.09], [-6.79, -0.49, 25.96], [-2.23, 0.72, 38.21], [-0.83, 2.93, 38.21], [-3.22, 8.34, 37.11], [-7.62, -5.7, 37.11], [-2.24, 2.28, 37.03], [-6.86, -3.86, 37.03], [-0.83, 2.96, 35.79], [-2.19, 0.7, 35.79], [-2.16, 9.34, 35.02], [-6.48, -4.8, 35.01], [-7.38, -2.57, 33.76], [-1.03, 1.58, 33.75], [-8.33, 3.45, 33.77], [-1.83, -0.23, 33.77], [-6.47, -4.8, 32.53], [-2.16, 9.35, 32.53], [-2.2, 0.71, 31.71], [-0.83, 2.95, 31.71], [-3.2, 8.3, 30.47], [-7.65, -5.67, 30.46], [-2.23, 2.29, 30.46], [-6.85, -3.86, 30.45], [-0.84, 2.96, 29.21], [-2.21, 0.7, 29.22], [-2.16, 9.34, 28.44], [-6.48, -4.79, 28.4], [-7.36, -2.59, 27.13], [-1.1, 1.61, 27.15], [-8.33, 3.47, 27.17], [-1.82, -0.21, 27.21], [-6.58, -4.77, 25.97], [-2.15, 9.37, 26.04], [-6.01, -2.56, 38.21], [-4.62, -0.35, 38.21], [-7.01, 5.06, 37.11], [-3.84, -2.42, 37.11], [-6.03, -1.0, 37.03], [-3.07, -0.59, 37.03], [-4.62, -0.32, 35.79], [-5.98, -2.57, 35.79], [-5.95, 6.06, 35.02], [-2.69, -1.52, 35.01], [-3.59, 0.71, 33.76], [-4.82, -1.7, 33.75], [-4.55, 6.73, 33.77], [-5.62, -3.51, 33.77], [-2.69, -1.52, 32.53], [-5.95, 6.07, 32.53], [-5.99, -2.57, 31.71], [-4.62, -0.33, 31.71], [-6.98, 5.04, 30.46], [-3.86, -2.4, 30.46], [-6.02, -0.99, 30.46], [-3.06, -0.59, 30.47], [-4.61, -0.35, 29.21], [-5.99, -2.57, 29.2], [-5.95, 6.07, 28.39], [-2.67, -1.54, 28.4], [-3.57, 0.67, 27.14], [-4.78, -1.7, 27.12], [-4.52, 6.73, 27.17], [-5.6, -3.51, 27.13], [-2.59, -1.55, 25.99], [-5.92, 6.05, 25.96]], "largest_force_eV_per_A": 0.039}, "run_times": ["structure search with the learned potential PET-MAD and D3 (254 atoms): 579 s on 16 vCPUs (AMD EPYC).", "r²SCAN+rVV10 potentials and edges of a bulk crystal in our DFT code (6 atoms): 11 s on 16 vCPUs (AMD EPYC).", "HSE06 band edges of a bulk crystal in our DFT code (6 atoms): 9 s on 16 vCPUs (AMD EPYC).", "r²SCAN+rVV10 relaxation of a slab in our DFT code, 7 runs (126 to 254 atoms): 78 to 1,336 s each on 16 vCPUs (AMD EPYC).", "r²SCAN+rVV10 single point of a slab in our DFT code, 3 runs (254 atoms): 384 to 430 s each on 60 vCPUs (AMD EPYC).", "r²SCAN+rVV10 single point of a slab in our DFT code, 4 runs (126 to 128 atoms): 144 to 294 s each on 16 vCPUs (AMD EPYC, Intel Xeon)."]}